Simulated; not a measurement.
{"material": "P-1 In₄Sn₃O₁₂(001) on P4₂/nmc HfO₂(100)", "family": "junctions of semiconductors and insulators", "design": {"substrate": "HfO2 P4_2/nmc", "film": "In4Sn3O12", "fit": 1}, "method": "One abrupt interface between two stoichiometric slabs in vacuum, at 0 K, with the film strained to the substrate. Indices are on the axes of each space group's standard setting. Each crystal was relaxed beforehand in r²SCAN+rVV10 in VASP. The learned potential PET-MAD ranked its faces and endings, and with D3 chose the arrangement, and but for magnetic metals and some other magnets set the film's thinning and inner displacements and each slab's far face, which DFT holds as they are. r²SCAN+rVV10 in our DFT code (PAW, 480 eV, dipole correction) relaxed up to 6 Å on each side of the interface, and the same atoms of each slab alone, for up to three pairs of endings. The values are those of the pair with the highest work of separation less the cost of its two cuts, which is the potential's less what the bare slabs gain in DFT. Band edges are those of the unstrained bulk crystals in HSE06, plus any spin–orbit shift from r²SCAN in VASP, lined up by the atoms' potentials in each slab's middle, and followed to the interface along any field there.", "check_against_measurements": {"summary": "The valence offsets were compared with published measurements on 103 pairs, whatever face was measured, and the conduction offsets on 40, many of them derived from measured gaps. They were 0.91 and 0.93 eV off (root mean square). Half of the valence offsets were within 0.38 eV, but 19 missed by over 1 eV, and the worst by 3.9 eV. Sorted afterwards, those with a face that is said to be made neutral by a partly filled plane, or with a warning of a field, did no better than predicting no change, and those with a gap of over 6 eV were about 1.2 eV off. The work and the dipole are unchecked. About a fifth of the library was added after this comparison: most of its magnets, ordered alloys and semimetals, every crystal of over 24 atoms, and those with Pr, Nd or a noble gas.", "properties": {"valence offset": {"bar": "missed, with a mean error in a change of 0.92 eV, against a bar of 0.35 and 1.76 for predicting no change", "least_change_taken_as_resolved": "0.95 eV"}, "conduction offset": {"bar": "missed, with a mean error in a change of 0.70 eV, against a bar of 0.35 and 1.42 for predicting no change", "least_change_taken_as_resolved": "0.95 eV"}}}, "warnings": ["Only those faces of In₄Sn₃O₁₂ that have small cells were tried, so it may have one of lower energy.", "In₄Sn₃O₁₂ is an ordered cell, which stands for a crystal whose mixed atoms are usually disordered.", "Nothing tests how far the two crystals would react in time, or whether this interface could be grown. Other faces, endings or oxygen contents can give very different values."], "caution": "Some of these results are doubtful; see the notes after them.", "substrate": {"formula": "HfO2", "space_group": "P4_2/nmc", "lattice_lengths_A": [3.564, 3.564, 5.152], "face": "(100)", "cells_in_the_ending": 1, "outer_planes_before_relaxing": "HfO₂, HfO₂ at 1.8 Å", "on_the_relaxed_bare_face": "each element's outermost atom lies at a depth of 0.0 Å for O and 0.3 Å for Hf", "hse06_gap_eV": 6.3, "r2scan_rvv10_gap_without_spin_orbit_coupling_eV": 5.16, "spin_orbit_coupling_included": true, "bare_ionisation_energy_eV": 7.18, "bare_electron_affinity_eV": 0.88}, "film": {"formula": "In4Sn3O12", "space_group": "P-1", "lattice_lengths_A": [6.178, 6.266, 12.492], "face": "(001)", "cells_in_the_ending": 1, "outer_planes_before_relaxing": "InO₂, SnO at 0.7 Å, O at 1.5 Å, InO at 1.9 Å", "on_the_relaxed_bare_face": "each element's outermost atom lies at a depth of 0.0 Å for O, 0.3 Å for In and 1.1 Å for Sn", "note": "The lattice lengths are the unstrained crystal's, and the bare levels the strained film's.", "hse06_gap_eV": 2.78, "r2scan_rvv10_gap_without_spin_orbit_coupling_eV": 1.78, "spin_orbit_coupling_included": true, "bare_ionisation_energy_eV": 8.19, "bare_electron_affinity_eV": 5.41}, "fit": "2 cells of In₄Sn₃O₁₂(001) on 4 of HfO₂(100), with [010] along [011], in 73.5 Å² and 284 atoms; the film is strained by +0.1% and −3.9% in the plane and +2.4% along its normal", "values": {"valence_offset_eV": -0.52, "conduction_offset_eV": -4.05, "work_of_separation_J_per_m2": 1.95, "shortest_distance_across_A": 2.0, "interface_dipole_eV": 0.48, "alignment": "staggered (type II), with the lower conduction edge in In₄Sn₃O₁₂ and the higher valence edge in HfO₂"}, "standard_errors": {}, "definitions": {"valence_offset_eV": "The film's valence edge less the substrate's.", "conduction_offset_eV": "The film's conduction edge less the substrate's.", "work_of_separation_J_per_m2": "The energy to part the interface into two relaxed slabs, with the film still strained.", "shortest_distance_across_A": "The shortest distance between an atom of the substrate and one of the film.", "interface_dipole_eV": "How far joining raises the film's levels against the substrate's, from where a common vacuum level puts them."}, "search": ["the learned potential PET-MAD, with D3's dispersion, relaxed 48 placings of 3 pairs of endings, and has a work of separation of 1.95 J/m² for this one", "HfO₂ ends, before relaxing and in one cell of its face, in HfO₂, HfO₂ at 1.8 Å", "In₄Sn₃O₁₂ ends, before relaxing and in one cell of its face, in InO₂, SnO at 0.7 Å, O at 1.5 Å, InO at 1.9 Å"], "other_endings": ["in the same DFT with In₄Sn₃O₁₂ ending in SnO₂, InO at 0.6 Å, O at 1.4 Å, InO at 1.9 Å, which ranks 0.13 J/m² behind: valence offset −0.24 eV, conduction offset −3.76 eV, dipole +0.73 eV and work of separation 1.67 J/m², with a bare ionisation energy of 8.15 eV for In₄Sn₃O₁₂ and Sn–O nearest across (its joined cell's furthest atom, of O, moved 1.12 Å)", "in the same DFT with In₄Sn₃O₁₂ ending in InO, O at 0.5 Å, SnO at 1.3 Å, InO₂ at 1.9 Å (the cut goes through a plane of InO₂, and leaves it partly filled, with InO), which ranks 0.40 J/m² behind: valence offset −0.88 eV, conduction offset −4.41 eV, dipole +0.37 eV and work of separation 1.49 J/m², with a bare ionisation energy of 8.43 eV for In₄Sn₃O₁₂ and In–O nearest across (its joined cell's furthest atom, of O, moved 1.04 Å)"], "bonding": "shortest distance across 2.00 Å (Sn–O, the film's atom first); contacts within 1.17 times their covalent radii and 0.7 Å of both atoms' shortest: Sn–O 2.7 per nm² at 2.00–2.16 Å, O–Hf 6.8 per nm² at 2.02–2.19 Å, In–O 4.1 per nm² at 2.21–2.28 Å", "structure": {"cell_A": [[3.564, 5.152, 0.0], [-10.693, 5.152, 0.0], [0.0, 0.0, 57.6]], "symbols": "Hf O O Hf O O Hf O O Hf O O Hf O O Hf O O Hf O O Hf O O Hf O O Hf O O Hf O O Hf O O Hf O O Hf O O Hf O O Hf O O Hf O O Hf O O Hf O O Hf O O Hf O O Hf O O Hf O O Hf O O Hf O O Hf O O Hf O O Hf O O Hf O O Hf O O Hf O O Hf O O Hf O O Hf O O Hf O O Hf O O Hf O O Hf O O Hf O O Hf O O Hf O O Hf O O Hf O O Hf O O O O In Sn O O In O O Sn O O In O In O Sn O O O O Sn O In O In O O Sn O O In O O Sn In O O O O In Sn O O In O O Sn O O In O In O Sn O O O O Sn O In O In O O Sn O O In O O Sn In O O O O In Sn O O In O O Sn O O In O In O Sn O O O O Sn O In O In O O Sn O O In O O Sn In O O O O In Sn O O In O O Sn O O In O In O Sn O O O O Sn O In O In O O Sn O O In O O Sn In O O", "substrate_atoms": 132, "positions_from_the_learned_potential_A": [[-7.13, 7.2, 7.38], [-5.35, 6.06, 7.04], [-5.35, 8.49, 7.1], [-5.35, 4.68, 8.64], [-7.13, 5.85, 8.89], [-7.13, 8.47, 8.94], [-7.13, 7.67, 10.87], [-5.35, 6.72, 10.86], [-5.35, 9.29, 10.7], [-5.35, 5.15, 12.54], [-7.13, 6.19, 12.54], [-7.13, 8.77, 12.54], [-7.13, 7.73, 14.32], [-5.35, 6.69, 14.32], [-5.35, 9.27, 14.32], [-5.35, 5.15, 16.11], [-7.13, 6.19, 16.11], [-7.13, 8.77, 16.11], [-7.13, 7.73, 17.89], [-5.35, 6.69, 17.89], [-5.35, 9.27, 17.89], [-5.35, 5.15, 19.67], [-7.13, 6.19, 19.67], [-7.13, 8.77, 19.67], [-7.1, 7.78, 21.46], [-5.35, 6.75, 21.46], [-5.38, 9.29, 21.42], [-5.13, 5.22, 23.26], [-7.03, 6.13, 23.31], [-6.98, 8.74, 23.34], [-7.08, 7.43, 24.93], [-5.05, 6.56, 25.1], [-5.59, 8.98, 25.72], [-3.56, 7.2, 7.38], [-1.78, 6.06, 7.04], [-5.35, 3.34, 7.1], [-1.78, 4.68, 8.64], [-3.56, 5.85, 8.89], [-3.57, 8.47, 8.94], [-3.56, 7.67, 10.87], [-1.78, 6.72, 10.86], [-5.35, 4.14, 10.7], [-1.78, 5.15, 12.54], [-3.56, 6.19, 12.54], [-7.13, 3.61, 12.54], [-3.56, 7.73, 14.32], [-1.78, 6.69, 14.32], [-5.35, 4.11, 14.32], [-1.78, 5.15, 16.11], [-3.56, 6.19, 16.11], [-7.13, 3.61, 16.11], [-3.56, 7.73, 17.89], [-1.78, 6.69, 17.89], [-5.35, 4.11, 17.89], [-1.78, 5.15, 19.67], [-3.56, 6.19, 19.67], [-7.13, 3.61, 19.67], [-3.55, 7.79, 21.55], [-1.78, 6.82, 21.23], [-5.55, 4.2, 21.53], [-1.78, 5.02, 23.39], [-3.4, 6.16, 23.0], [-3.95, 8.73, 23.49], [-3.57, 8.24, 25.47], [-1.85, 6.51, 25.22], [-5.21, 3.92, 24.88], [-0.0, 2.05, 7.38], [-8.91, 6.06, 7.04], [1.78, 3.34, 7.1], [-8.91, 4.68, 8.64], [0.0, 0.69, 8.89], [-0.0, 3.31, 8.94], [0.0, 2.52, 10.87], [-8.91, 6.72, 10.86], [1.78, 4.14, 10.7], [-8.91, 5.15, 12.54], [0.0, 1.04, 12.54], [0.0, 3.61, 12.54], [0.0, 2.58, 14.32], [-8.91, 6.69, 14.32], [1.78, 4.11, 14.32], [-8.91, 5.15, 16.11], [0.0, 1.04, 16.11], [0.0, 3.61, 16.11], [0.0, 2.58, 17.89], [-8.91, 6.69, 17.89], [1.78, 4.11, 17.89], [-8.91, 5.15, 19.67], [0.0, 1.04, 19.67], [0.0, 3.61, 19.67], [-0.03, 2.57, 21.43], [-8.89, 6.68, 21.61], [1.85, 4.13, 21.5], [-8.94, 5.17, 23.24], [-0.17, 0.95, 23.16], [0.06, 3.55, 23.27], [-0.25, 2.27, 24.85], [-9.01, 6.39, 24.93], [1.89, 3.64, 25.15], [-3.56, 2.05, 7.38], [-1.78, 0.91, 7.04], [-1.78, 3.34, 7.1], [1.78, 4.68, 8.64], [0.0, 5.85, 8.89], [-3.57, 3.31, 8.94], [-3.56, 2.52, 10.87], [-1.78, 1.57, 10.86], [-1.78, 4.14, 10.7], [1.78, 5.15, 12.54], [-0.0, 6.19, 12.54], [-3.56, 3.61, 12.54], [-3.56, 2.58, 14.32], [-1.78, 1.54, 14.32], [-1.78, 4.11, 14.32], [1.78, 5.15, 16.11], [-0.0, 6.19, 16.11], [-3.56, 3.61, 16.11], [-3.56, 2.58, 17.89], [-1.78, 1.54, 17.89], [-1.78, 4.11, 17.89], [1.78, 5.15, 19.67], [-0.0, 6.19, 19.67], [-3.56, 3.61, 19.67], [-3.55, 2.52, 21.38], [-1.79, 1.61, 21.26], [-1.66, 4.18, 21.48], [1.75, 4.84, 23.54], [-0.05, 6.14, 23.2], [-3.57, 3.61, 23.1], [-3.58, 2.43, 24.82], [-1.94, 1.15, 25.01], [-1.86, 3.71, 24.91], [-6.61, 9.42, 50.56], [0.14, 4.29, 50.4], [2.16, 4.12, 50.23], [-0.5, 2.63, 49.44], [-9.32, 7.13, 49.75], [-1.74, 1.09, 49.23], [-0.41, 5.98, 48.9], [-1.43, 4.04, 48.37], [-8.08, 8.91, 48.12], [-8.64, 6.98, 47.81], [-9.25, 5.08, 47.42], [0.08, 2.21, 47.38], [2.51, 5.54, 47.08], [0.4, 5.3, 46.81], [-0.57, 3.65, 45.94], [-7.96, 6.87, 45.86], [-3.59, 1.78, 45.47], [-7.42, 9.71, 45.36], [-1.6, 1.77, 45.33], [0.67, 2.92, 44.31], [-0.64, 5.28, 44.28], [-8.04, 8.07, 44.19], [-9.05, 5.5, 43.71], [-0.36, 1.08, 43.69], [2.21, 4.56, 42.89], [0.04, 4.28, 42.52], [-1.06, 2.44, 42.3], [-7.72, 7.35, 42.24], [-2.94, 2.84, 41.76], [-0.06, 6.09, 41.35], [-10.15, 5.89, 41.08], [-7.67, 9.13, 40.95], [0.86, 3.64, 40.58], [-2.12, 2.77, 39.85], [-0.16, 2.1, 39.73], [0.36, 5.44, 39.28], [2.4, 5.49, 39.1], [-7.08, 8.32, 39.12], [-0.23, 3.63, 38.15], [-9.7, 6.46, 38.17], [-7.67, 6.5, 37.99], [-7.14, 9.85, 37.54], [0.16, 6.6, 37.42], [-8.17, 8.3, 36.69], [0.37, 2.82, 36.31], [-0.72, 0.91, 36.2], [-1.89, 3.29, 35.92], [-2.58, 1.38, 35.52], [0.42, 4.6, 35.03], [-6.24, 9.51, 34.98], [-7.34, 7.67, 34.75], [1.18, 2.23, 34.39], [0.19, 0.56, 33.58], [-1.81, 1.31, 33.56], [0.73, 3.88, 33.08], [-1.32, 4.09, 32.99], [-7.97, 9.03, 32.96], [-9.21, 4.99, 31.98], [0.08, 2.21, 31.92], [-1.98, 2.44, 31.82], [0.56, 5.09, 31.37], [-6.68, 8.31, 31.31], [-7.63, 6.6, 30.49], [-9.78, 6.37, 30.26], [3.22, 4.71, 30.2], [-1.81, 1.8, 29.8], [1.4, 4.99, 29.47], [0.77, 3.05, 29.28], [-0.27, 5.19, 28.38], [-1.45, 3.36, 28.44], [-9.07, 5.83, 28.24], [2.41, 4.7, 27.66], [-6.37, 9.33, 27.54], [1.51, 2.8, 27.28], [-7.2, 7.41, 27.01], [-0.41, 2.45, 26.84], [-1.27, 6.84, 50.56], [-5.21, 6.87, 50.4], [-3.19, 6.7, 50.23], [-5.85, 5.21, 49.44], [-3.97, 4.55, 49.75], [-7.09, 3.67, 49.23], [-5.76, 8.56, 48.9], [-6.78, 6.62, 48.37], [-2.73, 6.33, 48.12], [-3.3, 4.4, 47.81], [-3.91, 2.5, 47.42], [-5.27, 4.79, 47.38], [-2.83, 8.11, 47.08], [-4.95, 7.88, 46.81], [-5.92, 6.22, 45.94], [-2.61, 4.3, 45.86], [-8.93, 4.36, 45.47], [-2.07, 7.14, 45.36], [-6.94, 4.35, 45.33], [-4.68, 5.49, 44.31], [-5.98, 7.86, 44.28], [-2.69, 5.49, 44.19], [-3.7, 2.92, 43.71], [-5.71, 3.66, 43.69], [-3.14, 7.14, 42.89], [-5.31, 6.86, 42.52], [-6.41, 5.02, 42.3], [-2.37, 4.77, 42.24], [-8.29, 5.41, 41.76], [-5.41, 8.66, 41.35], [-4.8, 3.32, 41.08], [-2.33, 6.56, 40.95], [-4.49, 6.22, 40.58], [-7.46, 5.35, 39.85], [-5.51, 4.67, 39.73], [-4.99, 8.02, 39.28], [-2.95, 8.06, 39.1], [-1.73, 5.74, 39.12], [-5.58, 6.2, 38.15], [-4.36, 3.88, 38.17], [-2.32, 3.93, 37.99], [-1.79, 7.27, 37.54], [-5.19, 9.18, 37.42], [-2.82, 5.73, 36.69], [-4.98, 5.39, 36.31], [-6.07, 3.48, 36.2], [-7.24, 5.86, 35.92], [-7.92, 3.96, 35.52], [-4.93, 7.18, 35.03], [-0.9, 6.93, 34.98], [-2.0, 5.1, 34.75], [-4.17, 4.81, 34.39], [-5.16, 3.14, 33.58], [-7.16, 3.88, 33.56], [-4.61, 6.46, 33.08], [-6.67, 6.67, 32.99], [-2.63, 6.46, 32.96], [-3.99, 2.45, 31.86], [-5.2, 4.79, 31.94], [-7.24, 5.01, 31.85], [-4.66, 7.49, 31.33], [-1.45, 5.75, 31.33], [-2.45, 4.14, 30.43], [-4.58, 3.83, 30.18], [-1.93, 7.04, 29.56], [-6.86, 4.14, 29.95], [-3.97, 7.42, 29.38], [-4.8, 5.54, 28.92], [-5.78, 8.14, 29.02], [-6.93, 5.87, 28.55], [-3.86, 2.67, 26.94], [-3.5, 7.23, 27.33], [-1.56, 6.39, 27.4], [-4.56, 5.04, 26.68], [-2.63, 4.75, 27.43], [-6.65, 4.64, 26.83]], "relaxed_positions_A": [[-7.13, 7.2, 7.38], [-5.35, 6.06, 7.04], [-5.35, 8.49, 7.1], [-5.35, 4.68, 8.64], [-7.13, 5.85, 8.89], [-7.13, 8.47, 8.94], [-7.13, 7.67, 10.87], [-5.35, 6.72, 10.86], [-5.35, 9.29, 10.7], [-5.35, 5.15, 12.54], [-7.13, 6.19, 12.54], [-7.13, 8.77, 12.54], [-7.13, 7.73, 14.32], [-5.35, 6.69, 14.32], [-5.35, 9.27, 14.32], [-5.35, 5.15, 16.11], [-7.13, 6.19, 16.11], [-7.13, 8.77, 16.11], [-7.13, 7.73, 17.89], [-5.35, 6.69, 17.89], [-5.35, 9.27, 17.89], [-5.35, 5.15, 19.67], [-7.13, 6.19, 19.67], [-7.13, 8.77, 19.67], [-7.11, 7.77, 21.43], [-5.35, 6.72, 21.49], [-5.38, 9.28, 21.42], [-5.11, 5.21, 23.23], [-7.02, 6.06, 23.36], [-6.99, 8.7, 23.34], [-7.09, 7.39, 24.92], [-5.03, 6.54, 25.11], [-5.59, 8.97, 25.69], [-3.56, 7.2, 7.38], [-1.78, 6.06, 7.04], [-5.35, 3.34, 7.1], [-1.78, 4.68, 8.64], [-3.56, 5.85, 8.89], [-3.57, 8.47, 8.94], [-3.56, 7.67, 10.87], [-1.78, 6.72, 10.86], [-5.35, 4.14, 10.7], [-1.78, 5.15, 12.54], [-3.56, 6.19, 12.54], [-7.13, 3.61, 12.54], [-3.56, 7.73, 14.32], [-1.78, 6.69, 14.32], [-5.35, 4.11, 14.32], [-1.78, 5.15, 16.11], [-3.56, 6.19, 16.11], [-7.13, 3.61, 16.11], [-3.56, 7.73, 17.89], [-1.78, 6.69, 17.89], [-5.35, 4.11, 17.89], [-1.78, 5.15, 19.67], [-3.56, 6.19, 19.67], [-7.13, 3.61, 19.67], [-3.55, 7.77, 21.53], [-1.77, 6.8, 21.24], [-5.54, 4.18, 21.53], [-1.78, 4.98, 23.37], [-3.38, 6.15, 23.01], [-3.97, 8.68, 23.48], [-3.56, 8.21, 25.44], [-1.86, 6.51, 25.26], [-5.2, 3.9, 24.88], [-0.0, 2.05, 7.38], [-8.91, 6.06, 7.04], [1.78, 3.34, 7.1], [-8.91, 4.68, 8.64], [0.0, 0.69, 8.89], [-0.0, 3.31, 8.94], [0.0, 2.52, 10.87], [-8.91, 6.72, 10.86], [1.78, 4.14, 10.7], [-8.91, 5.15, 12.54], [0.0, 1.04, 12.54], [0.0, 3.61, 12.54], [0.0, 2.58, 14.32], [-8.91, 6.69, 14.32], [1.78, 4.11, 14.32], [-8.91, 5.15, 16.11], [0.0, 1.04, 16.11], [0.0, 3.61, 16.11], [0.0, 2.58, 17.89], [-8.91, 6.69, 17.89], [1.78, 4.11, 17.89], [-8.91, 5.15, 19.67], [0.0, 1.04, 19.67], [0.0, 3.61, 19.67], [-0.03, 2.56, 21.41], [-8.88, 6.67, 21.62], [1.85, 4.11, 21.5], [-8.94, 5.14, 23.25], [-0.16, 0.92, 23.17], [0.06, 3.53, 23.27], [-0.25, 2.24, 24.83], [-9.01, 6.38, 24.96], [1.91, 3.63, 25.17], [-3.56, 2.05, 7.38], [-1.78, 0.91, 7.04], [-1.78, 3.34, 7.1], [1.78, 4.68, 8.64], [0.0, 5.85, 8.89], [-3.57, 3.31, 8.94], [-3.56, 2.52, 10.87], [-1.78, 1.57, 10.86], [-1.78, 4.14, 10.7], [1.78, 5.15, 12.54], [0.0, 6.19, 12.54], [-3.56, 3.61, 12.54], [-3.56, 2.58, 14.32], [-1.78, 1.54, 14.32], [-1.78, 4.11, 14.32], [1.78, 5.15, 16.11], [0.0, 6.19, 16.11], [-3.56, 3.61, 16.11], [-3.56, 2.58, 17.89], [-1.78, 1.54, 17.89], [-1.78, 4.11, 17.89], [1.78, 5.15, 19.67], [0.0, 6.19, 19.67], [-3.56, 3.61, 19.67], [-3.56, 2.5, 21.37], [-1.79, 1.59, 21.29], [-1.66, 4.16, 21.48], [1.75, 4.82, 23.53], [-0.07, 6.12, 23.21], [-3.57, 3.6, 23.1], [-3.57, 2.4, 24.8], [-1.94, 1.13, 25.01], [-1.87, 3.69, 24.92], [-6.63, 9.4, 50.54], [0.13, 4.28, 50.38], [2.14, 4.11, 50.21], [-0.52, 2.62, 49.42], [-9.33, 7.11, 49.73], [-1.76, 1.08, 49.21], [-0.42, 5.97, 48.88], [-1.45, 4.03, 48.35], [-8.09, 8.9, 48.09], [-8.66, 6.97, 47.78], [-9.26, 5.07, 47.4], [0.07, 2.2, 47.36], [2.5, 5.53, 47.06], [0.38, 5.29, 46.79], [-0.58, 3.63, 45.92], [-7.97, 6.86, 45.84], [-3.6, 1.77, 45.45], [-7.43, 9.7, 45.34], [-1.61, 1.76, 45.31], [0.66, 2.9, 44.29], [-0.65, 5.27, 44.26], [-8.05, 8.06, 44.17], [-9.06, 5.49, 43.69], [-0.38, 1.07, 43.67], [2.2, 4.55, 42.86], [0.02, 4.27, 42.5], [-1.07, 2.43, 42.28], [-7.73, 7.34, 42.22], [-2.96, 2.83, 41.74], [-0.08, 6.08, 41.33], [-10.16, 5.88, 41.06], [-7.69, 9.12, 40.93], [0.85, 3.63, 40.56], [-2.13, 2.76, 39.83], [-0.18, 2.09, 39.71], [0.35, 5.43, 39.26], [2.39, 5.47, 39.07], [-7.09, 8.31, 39.1], [-0.24, 3.62, 38.13], [-9.72, 6.45, 38.15], [-7.68, 6.49, 37.97], [-7.15, 9.84, 37.52], [0.15, 6.59, 37.4], [-8.18, 8.29, 36.67], [0.35, 2.81, 36.29], [-0.74, 0.89, 36.18], [-1.91, 3.28, 35.9], [-2.59, 1.37, 35.49], [0.4, 4.59, 35.01], [-6.26, 9.5, 34.96], [-7.36, 7.66, 34.73], [1.16, 2.22, 34.36], [0.18, 0.55, 33.56], [-1.83, 1.3, 33.54], [0.72, 3.87, 33.06], [-1.33, 4.08, 32.97], [-7.99, 9.02, 32.94], [-9.21, 4.98, 31.98], [0.07, 2.21, 31.9], [-1.99, 2.44, 31.78], [0.55, 5.09, 31.37], [-6.68, 8.32, 31.26], [-7.63, 6.59, 30.47], [-9.78, 6.36, 30.23], [3.17, 4.75, 30.26], [-1.87, 1.8, 29.78], [1.38, 4.98, 29.45], [0.77, 3.04, 29.27], [-0.31, 5.18, 28.38], [-1.51, 3.33, 28.37], [-9.09, 5.83, 28.22], [2.42, 4.7, 27.68], [-6.36, 9.33, 27.5], [1.52, 2.8, 27.25], [-7.18, 7.4, 27.02], [-0.42, 2.43, 26.83], [-1.28, 6.83, 50.54], [-5.22, 6.85, 50.38], [-3.2, 6.68, 50.21], [-5.86, 5.2, 49.42], [-3.99, 4.54, 49.73], [-7.1, 3.66, 49.21], [-5.77, 8.55, 48.88], [-6.79, 6.6, 48.35], [-2.75, 6.32, 48.09], [-3.31, 4.39, 47.78], [-3.92, 2.49, 47.4], [-5.28, 4.78, 47.36], [-2.84, 8.1, 47.06], [-4.96, 7.86, 46.79], [-5.93, 6.21, 45.92], [-2.63, 4.29, 45.84], [-8.95, 4.35, 45.45], [-2.09, 7.13, 45.34], [-6.96, 4.34, 45.31], [-4.69, 5.48, 44.29], [-6.0, 7.85, 44.26], [-2.71, 5.48, 44.17], [-3.72, 2.91, 43.69], [-5.72, 3.65, 43.67], [-3.15, 7.13, 42.86], [-5.32, 6.84, 42.5], [-6.42, 5.01, 42.28], [-2.39, 4.76, 42.22], [-8.3, 5.4, 41.74], [-5.42, 8.65, 41.33], [-4.81, 3.3, 41.06], [-2.34, 6.55, 40.93], [-4.5, 6.2, 40.56], [-7.48, 5.34, 39.83], [-5.52, 4.66, 39.71], [-5.0, 8.01, 39.26], [-2.96, 8.05, 39.07], [-1.74, 5.73, 39.1], [-5.59, 6.19, 38.13], [-4.37, 3.87, 38.15], [-2.33, 3.92, 37.97], [-1.81, 7.26, 37.52], [-5.2, 9.17, 37.4], [-2.83, 5.72, 36.67], [-4.99, 5.38, 36.29], [-6.08, 3.47, 36.18], [-7.25, 5.85, 35.9], [-7.94, 3.95, 35.49], [-4.94, 7.17, 35.01], [-0.91, 6.92, 34.96], [-2.01, 5.08, 34.73], [-4.18, 4.8, 34.36], [-5.17, 3.13, 33.56], [-7.17, 3.87, 33.54], [-4.63, 6.45, 33.06], [-6.68, 6.66, 32.97], [-2.64, 6.45, 32.94], [-4.0, 2.45, 31.86], [-5.21, 4.79, 31.92], [-7.25, 5.0, 31.82], [-4.66, 7.48, 31.33], [-1.45, 5.75, 31.29], [-2.46, 4.14, 30.43], [-4.58, 3.83, 30.15], [-1.94, 7.05, 29.56], [-6.86, 4.13, 29.94], [-3.99, 7.42, 29.36], [-4.83, 5.56, 28.94], [-5.79, 8.21, 29.05], [-6.95, 5.85, 28.53], [-3.82, 2.66, 26.96], [-3.5, 7.27, 27.35], [-1.57, 6.4, 27.4], [-4.56, 5.04, 26.65], [-2.67, 4.78, 27.45], [-6.65, 4.64, 26.81]], "largest_force_eV_per_A": 0.067}, "notes_on_the_results": {"warnings": ["The joined cell has rearranged, moving an atom of O in In₄Sn₃O₁₂ by 1.3 Å, and another search could end elsewhere.", "The crystals have begun to react or mix, and the values include that. These atoms have lost at least half of their shortest bonds to their own crystal, and are bonded to the other: 1 O of In₄Sn₃O₁₂ (from In to Hf)."]}, "run_times": ["structure search with the learned potential PET-MAD and D3 (284 atoms): 1,431 s on 16 vCPUs (AMD EPYC).", "r²SCAN+rVV10 potentials and edges of a bulk crystal in our DFT code, 2 runs (6 to 38 atoms): 4 to 14 s each on 16 vCPUs (AMD EPYC).", "HSE06 band edges of a bulk crystal in our DFT code (6 atoms): 7 s on 16 vCPUs (AMD EPYC).", "HSE06 band edges of a bulk crystal in our DFT code (38 atoms): 17 s on 60 vCPUs (AMD EPYC).", "r²SCAN+rVV10 relaxation of a slab in our DFT code, 8 runs (132 to 284 atoms): 186 to 4,231 s each on 16 vCPUs (AMD EPYC, Intel Xeon).", "r²SCAN+rVV10 single point of a slab in our DFT code, 7 runs (132 to 284 atoms): 78 to 1,284 s each on 16 vCPUs (AMD EPYC, Intel Xeon)."]}